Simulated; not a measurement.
{"reaction": "SiH3N(CH3)2 + H → SiH2N(CH3)2 + H2", "what": "Abstraction in the gas: H takes H from Si.", "about": "One reaction of two uncharged molecules in the gas. The first is a precursor for atomic layer or chemical vapour deposition, a fragment of one or the product of its earlier exchanges, and the other a co-reactant, etchant, by-product or radical that it may meet. Such reactions run where doses overlap, and are only analogues of those on a surface. The reaction was listed by rule, so the same pair may react faster in another way, and its molecules may never have been made. Each is taken as a monomer, though some, such as BH3 and many of Al's, dimerise. Formulas show which atoms are joined, and no multiple bonds.", "method": {"program": "PySCF 2.15.1, in Gaussian basis sets with density fitting. Elements beyond Kr have scalar-relativistic core potentials, and lighter ones no relativity.", "search": "The learned potential OrbMol-v2 searched each molecule's shapes, conformers and spins. It sought the path from random guesses with the bonds half made, and by drawing the free molecules together, and followed each saddle down on both sides. Isomers of one complex are taken to interconvert freely.", "structures": "The lowest few forms of each molecule and the lowest path's saddles were relaxed in ωB97X-D3(BJ), in def2-TZVP with def2-SVP on C and H. So were that path's intermediates, and the reactants' complex and the deepest one where the potential binds them by over 34 kJ/mol, in one whole spin. That functional also gave the harmonic vibrations (by finite differences), the dipoles, the Mayer bond orders and the Hirshfeld charges, whose free atoms are spherical, spin-restricted Hartree–Fock ones.", "energies": "Single points on those structures in def2-TZVPD, with no counterpoise correction. ωB97M-V is the main method, and each molecule has the spin that is lowest in it. Open shells are unrestricted, and so is a singlet saddle, pair's complex or molecule with a partly filled d shell, where ωB97X-D3(BJ) finds that lower. Those states were tested for stability only in that functional, from which the others start. The d⁰ molecules of Cr, Ru and Os were tested too, unless a doubt says otherwise, but are taken as open shells only where all four functionals prefer that by 8 kJ/mol or more, since exact exchange favours it. Other singlet molecules are restricted and untested. r²SCAN has no exact exchange, and usually puts barriers too low. Spin–orbit coupling is left out, but for the levels of free O, OH and halogen atoms, which are from separate first-order PBE0 runs in our DFT code.", "CCSD(T)": "On restricted Hartree–Fock orbitals with a frozen core, in def2-TZVPP, plus MP2's change on going to def2-QZVPP. It isn't extrapolated to a complete basis. Transition metals' outer s and p shells, and the d shells of Ga to Br and In to I, are correlated in these valence bases with no counterpoise correction, which overbinds their saddles and complexes (by up to 26 kJ/mol, or 39%, in a few tests in MP2).", "thermal_terms": "Ideal gases at 1 bar, of rigid rotors with unscaled harmonic vibrations, each in one conformer. The entropy of modes under about 100 cm⁻¹ is damped by Grimme's formula. All the methods share these terms.", "rates": "Transition-state theory from the free reactants over each saddle, with Eckart's tunnelling. That is in series with their meeting, as hard spheres 5 Å across, and with the products' parting, by detailed balance with such a meeting (or for a single product, with its falling apart at kT/h). They're forward rates, in the limit of high pressure, with any complex in a steady state. An error of 10 kJ/mol changes one eightfold at 300 °C. The shared entropies' error can be tenfold too, and isn't in the spread."}, "known_errors": ["Against measurements on small molecules, ωB97M-V missed three of our five marks. Its reaction enthalpies are off by 7 kJ/mol on average (8%) in 27 cases with no transition metal, which passed, and by 20 (24%) in 14 with one, which missed. Its 16 rates of abstraction are off threefold on average, which passed. Its 12 other rates are off twentyfold, and their changes between like cases by 106%, which missed. The worst are its only two of transition metals: Ti(NMe2)4 with NH3 is ten million times too slow, for no known reason, and Fe(CO)4 with H2, which changes spin, 20,000 times too fast. Its 20 activation energies are off by 7 kJ/mol (42%), which missed. In that order CCSD(T), which lacks that Ti case, is off by 6%, 16%, elevenfold, eightfold and 21%. Four more cases have no calculated rate. Nearly all the rates are of silanes and germanes, and none is of Mo, W, Ru, Rh or Ir, nor of an exchange between centres, a silylation, an addition to an oxo or a transfer of O.", "In 47 random cases with a rate, most of them small, a separate search from other random starts gave one over ten times higher in 1 (2%), by 300,000 times, and over ten times lower in 2.", "DFT refines only the potential's lowest saddle for a stage, unless that fails. "], "molecules": {"SiH3N(CH3)2": {"spin": "singlet", "reacting_bonds": ["Si–H 1.49 Å, order 0.95"], "charges_e": ["Si +0.34"], "dipole_D": 1.06, "symmetry_number": 1}, "H": {"spin": "doublet", "dipole_D": 0.0, "symmetry_number": 1}, "SiH2N(CH3)2": {"spin": "doublet", "dipole_D": 1.64, "symmetry_number": 1}, "H2": {"spin": "singlet", "reacting_bonds": ["H–H 0.76 Å, order 1.00"], "dipole_D": 0.0, "symmetry_number": 2}}, "reaction_enthalpy_at_298_K_kJ_mol": {"ωB97M-V": -56.3, "PW6B95-D3(BJ)": -66.8, "PBE0-D3(BJ)": -63.0, "r²SCAN-D4": -76.1, "CCSD(T)": -61.5, "range": "19.8 kJ/mol, 31% of their mean size", "signs": "agree"}, "of_which_zero_point_kJ_mol": 1.4, "reaction_entropy_at_298_K_J_mol_K": 16.3, "ωB97M-V_reaction_free_energy_at_1_bar_kJ_mol": {"100 °C": -62.6, "200 °C": -64.5, "300 °C": -66.4, "400 °C": -68.4}, "paths": [{"whole_spin": "doublet", "tries": 276, "path": "The lowest found. A lower one may exist.", "stages": [{"saddle_between": "the reactants' complex and the products' complex, by descents in DFT", "imaginary_mode_cm-1": "804i", "enthalpy_over_the_free_reactants_at_298_K_kJ_mol": {"ωB97M-V": 9.3, "PW6B95-D3(BJ)": -0.7, "PBE0-D3(BJ)": -4.7, "r²SCAN-D4": -17.6, "CCSD(T)": 10.1, "range": "27.7 kJ/mol, 327% of their mean size", "signs": "differ"}, "of_which_zero_point_kJ_mol": -3.1, "entropy_at_298_K_J_mol_K": -88.3, "parting": ["Si–H 1.58 Å, order 0.75"], "forming": ["H–H 1.25 Å, order 0.16"], "charge_on_the_first_reactants_atoms_e": 0.05, "spin_on_them": 0.34, "structure_Å": "C 0.00 0.00 0.00; H 0.32 -0.70 -0.79; H -0.89 0.54 -0.36; H 0.81 0.74 0.14; N -0.29 -0.67 1.25; C 0.85 -1.37 1.82; H 0.58 -1.83 2.78; H 1.68 -0.67 2.01; H 1.23 -2.17 1.16; Si -1.89 -1.12 1.66; H -1.95 -1.41 3.12; H -2.42 -2.42 0.93; H -2.81 -0.02 1.28; H -2.86 -3.44 0.36"}]}], "rates": {"°C": [100, 200, 300, 400], "log10_rate_constant_cm3_per_molecule_and_s": {"ωB97M-V": [-12.2, -11.8, -11.5, -11.3], "PW6B95-D3(BJ)": [-10.9, -10.8, -10.7, -10.6], "PBE0-D3(BJ)": [-10.4, -10.4, -10.3, -10.3], "r²SCAN-D4": [-8.9, -9.1, -9.3, -9.4], "CCSD(T)": [-12.3, -11.9, -11.6, -11.4], "range": [3.4, 2.8, 2.3, 2.0]}, "ωB97M-V_log10_chance_per_collision": [-3.5, -3.2, -3.0, -2.8], "ωB97M-V_limited_at_300_°C_by": "a saddle", "ωB97M-V_tunnelling_factor_at_the_highest_saddle": [1.5, 1.3, 1.2, 1.1]}, "run_times": ["search over shapes, conformers and spins, with the learned potential OrbMol-v2, 3 runs (2 to 13 atoms): 12 to 23 s each on 4 vCPUs (AMD EPYC, Intel Xeon).", "ωB97X-D3(BJ) relaxations and vibrations, and single points in four functionals, in PySCF, 4 runs (1 to 13 atoms): 3 to 444 s each on 4 vCPUs (AMD EPYC).", "search for a reaction's path, with the learned potential OrbMol-v2, 2 runs (14 atoms): 219 to 503 s each on 16 vCPUs (AMD EPYC).", "ωB97X-D3(BJ) saddle search and vibrations, and single points in four functionals, in PySCF (14 atoms): 1,171 s on 4 vCPUs (AMD EPYC).", "CCSD(T) in a triple-zeta basis, and MP2 in that and a quadruple-zeta one, in PySCF (14 atoms): 2,057 s on 16 vCPUs (Intel Xeon).", "CCSD(T) in a triple-zeta basis, and MP2 in that and a quadruple-zeta one, in PySCF, 2 runs (12 to 13 atoms): 349 to 1,318 s each on 8 vCPUs (AMD EPYC, Intel Xeon).", "CCSD(T) in a triple-zeta basis, and MP2 in that and a quadruple-zeta one, in PySCF, 2 runs (1 to 2 atoms): 2 to 4 s each on 4 vCPUs (AMD EPYC)."]}